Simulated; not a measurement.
{"material": "P4₂/mnm GeO₂(100) on I4/mmm Li₂CN₂(100)", "family": "junctions of semiconductors and insulators", "design": {"substrate": "Li2CN2", "film": "GeO2", "fit": 1}, "method": "One abrupt interface between two stoichiometric slabs in vacuum, at 0 K, with the film strained to the substrate. Indices are on the axes of each space group's standard setting. Each crystal was relaxed beforehand in r²SCAN+rVV10 in VASP. The learned potential PET-MAD ranked its faces and endings, and with D3 chose the arrangement, and but for magnetic metals and some other magnets set the film's thinning and inner displacements and each slab's far face, which DFT holds as they are. r²SCAN+rVV10 in our DFT code (PAW, 480 eV, dipole correction) relaxed up to 6 Å on each side of the interface, and the same atoms of each slab alone, for up to three pairs of endings. The values are those of the pair with the highest work of separation less the cost of its two cuts, which is the potential's less what the bare slabs gain in DFT. Band edges are those of the unstrained bulk crystals in HSE06, plus any spin–orbit shift from r²SCAN in VASP, lined up by the atoms' potentials in each slab's middle, and followed to the interface along any field there.", "check_against_measurements": {"summary": "The valence offsets were compared with published measurements on 103 pairs, whatever face was measured, and the conduction offsets on 40, many of them derived from measured gaps. They were 0.91 and 0.93 eV off (root mean square). Half of the valence offsets were within 0.38 eV, but 19 missed by over 1 eV, and the worst by 3.9 eV. Sorted afterwards, those with a face that is said to be made neutral by a partly filled plane, or with a warning of a field, did no better than predicting no change, and those with a gap of over 6 eV were about 1.2 eV off. The work and the dipole are unchecked. About a fifth of the library was added after this comparison: most of its magnets, ordered alloys and semimetals, every crystal of over 24 atoms, and those with Pr, Nd or a noble gas.", "properties": {"valence offset": {"bar": "missed, with a mean error in a change of 0.92 eV, against a bar of 0.35 and 1.76 for predicting no change", "least_change_taken_as_resolved": "0.95 eV"}, "conduction offset": {"bar": "missed, with a mean error in a change of 0.70 eV, against a bar of 0.35 and 1.42 for predicting no change", "least_change_taken_as_resolved": "0.95 eV"}}}, "known_limit": "Our DFT code often warns that a k-mesh, which is shifted off Γ, lacks the crystal's symmetry. For 107 bulk crystals with that warning, the HSE06 gaps were within 0.1 eV of VASP's. Its effect on the slabs is untested.", "warnings": ["Nothing tests how far the two crystals would react in time, or whether this interface could be grown. Other faces, endings or oxygen contents can give very different values."], "substrate": {"formula": "Li2CN2", "space_group": "I4/mmm", "lattice_lengths_A": [3.635, 3.635, 8.727], "face": "(100)", "cells_in_the_ending": 1, "outer_planes_before_relaxing": "Li₂CN₂, Li₂CN₂ at 1.8 Å", "on_the_relaxed_bare_face": "each element's outermost atom lies at a depth of 0.0 Å for C, 0.0 Å for N and 0.0 Å for Li", "hse06_gap_eV": 4.92, "r2scan_rvv10_gap_without_spin_orbit_coupling_eV": 3.94, "spin_orbit_coupling_included": false, "bare_ionisation_energy_eV": 5.6, "bare_electron_affinity_eV": 0.68}, "film": {"formula": "GeO2", "space_group": "P4_2/mnm", "lattice_lengths_A": [4.4, 4.4, 2.875], "face": "(100)", "cells_in_the_ending": 1, "outer_planes_before_relaxing": "O, Ge at 0.9 Å, O at 1.7 Å, O at 2.2 Å", "on_the_relaxed_bare_face": "each element's outermost atom lies at a depth of 0.0 Å for O and 1.0 Å for Ge", "note": "The lattice lengths are the unstrained crystal's, and the bare levels the strained film's.", "hse06_gap_eV": 3.75, "r2scan_rvv10_gap_without_spin_orbit_coupling_eV": 2.51, "spin_orbit_coupling_included": true, "bare_ionisation_energy_eV": 9.7, "bare_electron_affinity_eV": 5.95}, "fit": "5 cells of GeO₂(100) on 2 of Li₂CN₂(100), with [012] along [010], in 63.4 Å² and 220 atoms; the film is strained by +3.4% and −3.0% in the plane and −0.3% along its normal", "values": {"valence_offset_eV": -2.51, "conduction_offset_eV": -3.68, "work_of_separation_J_per_m2": 0.47, "shortest_distance_across_A": 1.92, "interface_dipole_eV": 1.59, "alignment": "staggered (type II), with the lower conduction edge in GeO₂ and the higher valence edge in Li₂CN₂"}, "standard_errors": {}, "definitions": {"valence_offset_eV": "The film's valence edge less the substrate's.", "conduction_offset_eV": "The film's conduction edge less the substrate's.", "work_of_separation_J_per_m2": "The energy to part the interface into two relaxed slabs, with the film still strained.", "shortest_distance_across_A": "The shortest distance between an atom of the substrate and one of the film.", "interface_dipole_eV": "How far joining raises the film's levels against the substrate's, from where a common vacuum level puts them."}, "search": ["the learned potential PET-MAD, with D3's dispersion, relaxed 32 placings, and has a work of separation of 0.47 J/m² for this one", "Li₂CN₂ ends, before relaxing and in one cell of its face, in Li₂CN₂, Li₂CN₂ at 1.8 Å", "GeO₂ ends, before relaxing and in one cell of its face, in O, Ge at 0.9 Å, O at 1.7 Å, O at 2.2 Å"], "other_endings": [], "bonding": "shortest distance across 1.92 Å (O–Li, the film's atom first); contacts within 1.17 times their covalent radii and 0.7 Å of both atoms' shortest: O–Li 6.3 per nm² at 1.92–2.21 Å, Ge–N 1.6 per nm² at 1.95 Å", "structure": {"cell_A": [[-7.27, 0.0, 0.0], [-3.635, -8.727, 0.0], [0.0, 0.0, 50.4]], "symbols": "Li Li C N N Li Li C N N Li Li C N N Li Li C N N Li Li C N N Li Li C N N Li Li C N N Li Li C N N Li Li C N N Li Li C N N Li Li C N N Li Li C N N Li Li C N N Li Li C N N Li Li C N N Li Li C N N Li Li C N N Li Li C N N Li Li C N N Li Li C N N O Ge O O Ge O O Ge O O Ge O O Ge O O Ge O O Ge O O Ge O O Ge O O Ge O O Ge O O Ge O O Ge O O Ge O O Ge O O Ge O O Ge O O Ge O O Ge O O Ge O O Ge O O Ge O O Ge O O Ge O O Ge O O Ge O O Ge O O Ge O O Ge O O Ge O O Ge O O Ge O O Ge O O Ge O O Ge O O Ge O O Ge O O Ge O O Ge O O Ge O", "substrate_atoms": 100, "positions_from_the_learned_potential_A": [[-7.27, -6.35, 7.32], [-7.27, -2.38, 7.31], [-5.45, -4.37, 7.3], [-5.45, -5.6, 7.31], [-5.45, -3.14, 7.31], [-5.45, -2.19, 9.08], [-5.45, -6.55, 9.08], [-3.63, -0.0, 9.06], [-7.27, -1.23, 9.06], [-7.27, -7.51, 9.06], [-7.27, -6.54, 10.9], [-7.27, -2.19, 10.9], [-5.45, -4.37, 10.91], [-5.45, -5.59, 10.91], [-5.45, -3.14, 10.91], [-5.45, -2.18, 12.72], [-5.45, -6.54, 12.72], [-7.27, -8.73, 12.72], [-7.27, -1.23, 12.72], [-7.27, -7.5, 12.72], [-7.27, -6.54, 14.53], [-7.27, -2.18, 14.53], [-5.45, -4.36, 14.53], [-5.45, -5.59, 14.53], [-5.45, -3.13, 14.53], [-5.45, -2.18, 16.35], [-5.45, -6.54, 16.35], [-3.64, 0.0, 16.35], [-7.27, -1.23, 16.35], [-7.27, -7.5, 16.35], [-7.27, -6.54, 18.17], [-7.27, -2.18, 18.17], [-5.45, -4.36, 18.17], [-5.45, -5.59, 18.17], [-5.45, -3.13, 18.17], [-5.43, -2.14, 20.04], [-5.5, -6.54, 20.02], [-3.62, -0.0, 19.96], [-7.25, -1.23, 19.99], [-7.29, -7.5, 19.98], [-7.31, -6.48, 21.9], [-7.24, -2.25, 21.92], [-5.43, -4.31, 21.81], [-5.5, -5.53, 21.79], [-5.36, -3.08, 21.84], [-5.26, -1.81, 23.7], [-5.47, -6.62, 23.73], [-7.17, -8.57, 23.47], [-3.4, -1.04, 23.24], [-7.34, -7.37, 23.7], [-3.63, -6.35, 7.32], [-3.63, -2.38, 7.31], [-9.08, -4.37, 7.3], [-9.08, -5.6, 7.31], [-1.81, -3.14, 7.31], [-1.82, -2.19, 9.08], [-9.09, -6.55, 9.08], [-7.27, -0.0, 9.06], [-3.63, -1.23, 9.06], [-3.63, -7.51, 9.06], [-3.63, -6.54, 10.9], [-3.64, -2.19, 10.9], [-9.09, -4.37, 10.91], [-9.09, -5.59, 10.91], [-1.82, -3.14, 10.91], [-1.82, -2.18, 12.72], [-9.09, -6.54, 12.72], [-3.64, -8.73, 12.72], [-3.64, -1.23, 12.72], [-3.64, -7.5, 12.72], [-3.64, -6.54, 14.53], [-3.64, -2.18, 14.53], [-1.82, -4.36, 14.53], [-9.09, -5.59, 14.53], [-1.82, -3.13, 14.53], [-1.82, -2.18, 16.35], [-9.09, -6.54, 16.35], [0.0, 0.0, 16.35], [-3.64, -1.23, 16.35], [-3.64, -7.5, 16.35], [-3.64, -6.54, 18.17], [-3.64, -2.18, 18.17], [-1.82, -4.36, 18.17], [-9.09, -5.59, 18.17], [-1.82, -3.13, 18.17], [-1.78, -2.19, 20.03], [-9.11, -6.58, 20.03], [-0.01, -0.01, 19.96], [-3.6, -1.23, 19.92], [-3.67, -7.51, 19.91], [-3.73, -6.52, 21.74], [-3.54, -2.2, 21.76], [-9.11, -4.43, 21.81], [-9.18, -5.66, 21.83], [-1.77, -3.2, 21.79], [-1.81, -2.11, 23.83], [-9.28, -6.91, 23.65], [-0.09, -0.16, 23.45], [-7.21, -1.36, 23.71], [-3.86, -7.7, 23.21], [-7.74, -7.1, 43.1], [-6.97, -8.36, 42.1], [-8.75, -8.3, 41.3], [-6.15, -7.37, 40.77], [-6.66, -5.8, 39.92], [-4.32, -0.79, 39.04], [-7.59, -6.9, 38.61], [-7.03, -8.41, 37.73], [-8.65, -8.18, 36.83], [-6.1, -7.3, 36.43], [-6.66, -5.8, 35.53], [-4.32, -0.79, 34.63], [-7.59, -6.9, 34.24], [-7.03, -8.41, 33.34], [-8.65, -8.18, 32.44], [-6.1, -7.3, 32.04], [-6.66, -5.8, 31.14], [-4.32, -0.8, 30.22], [-7.58, -6.9, 29.81], [-7.03, -8.43, 28.94], [-8.68, -8.25, 28.07], [-6.2, -7.43, 27.51], [-6.62, -5.75, 26.77], [-4.61, -1.15, 25.71], [-7.02, -1.86, 43.1], [-6.24, -3.13, 42.1], [-8.03, -3.07, 41.3], [-5.42, -2.13, 40.77], [-5.94, -0.56, 39.92], [-7.22, -4.28, 39.04], [-6.86, -1.66, 38.61], [-6.3, -3.18, 37.73], [-7.92, -2.94, 36.83], [-5.37, -2.07, 36.43], [-5.94, -0.56, 35.53], [-7.23, -4.29, 34.63], [-6.86, -1.67, 34.24], [-6.3, -3.18, 33.34], [-7.92, -2.94, 32.44], [-5.37, -2.07, 32.04], [-5.94, -0.56, 31.14], [-7.23, -4.29, 30.23], [-6.88, -1.66, 29.81], [-6.31, -3.19, 28.97], [-7.96, -3.0, 28.05], [-5.47, -2.19, 27.63], [-5.91, -0.52, 26.79], [-7.41, -4.5, 25.74], [-2.65, -5.36, 43.1], [-9.15, -6.62, 42.1], [-3.66, -6.56, 41.3], [-8.33, -5.62, 40.77], [-8.84, -4.05, 39.92], [-10.13, -7.77, 39.04], [-2.5, -5.15, 38.61], [-9.21, -6.67, 37.73], [-3.56, -6.43, 36.83], [-8.28, -5.56, 36.43], [-8.84, -4.05, 35.53], [-10.13, -7.78, 34.63], [-2.5, -5.16, 34.24], [-9.21, -6.67, 33.34], [-3.56, -6.43, 32.44], [-8.28, -5.56, 32.04], [-8.84, -4.05, 31.14], [-10.14, -7.78, 30.23], [-2.5, -5.16, 29.82], [-9.21, -6.68, 28.96], [-3.61, -6.49, 28.1], [-8.39, -5.69, 27.56], [-8.8, -4.01, 26.79], [-10.18, -7.85, 25.86], [-1.93, -0.12, 43.1], [-1.16, -1.38, 42.1], [-2.94, -1.32, 41.3], [-0.33, -0.39, 40.77], [-4.48, -7.54, 39.92], [-2.14, -2.53, 39.04], [-5.41, -8.64, 38.61], [-1.21, -1.43, 37.73], [-2.83, -1.2, 36.83], [-0.28, -0.32, 36.43], [-4.48, -7.54, 35.53], [-2.14, -2.54, 34.63], [-5.41, -8.65, 34.24], [-1.21, -1.43, 33.34], [-2.83, -1.2, 32.44], [-0.28, -0.32, 32.04], [-4.48, -7.54, 31.14], [-2.14, -2.54, 30.22], [-5.4, -8.64, 29.78], [-1.22, -1.45, 28.94], [-2.87, -1.25, 28.03], [-0.4, -0.46, 27.5], [-4.41, -7.46, 26.77], [-2.35, -2.8, 25.72], [-4.84, -3.61, 43.1], [-4.06, -4.87, 42.1], [-5.84, -4.81, 41.3], [-3.24, -3.88, 40.77], [-3.76, -2.3, 39.92], [-5.04, -6.02, 39.04], [-4.68, -3.41, 38.61], [-4.12, -4.92, 37.73], [-5.74, -4.69, 36.83], [-3.19, -3.81, 36.43], [-3.76, -2.3, 35.53], [-5.04, -6.03, 34.63], [-4.68, -3.41, 34.24], [-4.12, -4.92, 33.34], [-5.74, -4.69, 32.44], [-3.19, -3.81, 32.04], [-3.76, -2.3, 31.14], [-5.05, -6.03, 30.23], [-4.69, -3.42, 29.83], [-4.13, -4.94, 28.98], [-5.78, -4.75, 28.07], [-3.3, -3.95, 27.57], [-3.74, -2.3, 26.8], [-5.17, -6.19, 25.74]], "relaxed_positions_A": [[-7.27, -6.35, 7.32], [-7.27, -2.38, 7.31], [-5.45, -4.37, 7.3], [-5.45, -5.6, 7.31], [-5.45, -3.14, 7.31], [-5.45, -2.19, 9.08], [-5.45, -6.55, 9.08], [-3.63, -0.0, 9.06], [-7.27, -1.23, 9.06], [-7.27, -7.51, 9.06], [-7.27, -6.54, 10.9], [-7.27, -2.19, 10.9], [-5.45, -4.37, 10.91], [-5.45, -5.59, 10.91], [-5.45, -3.14, 10.91], [-5.45, -2.18, 12.72], [-5.45, -6.54, 12.72], [-7.27, -8.73, 12.72], [-7.27, -1.23, 12.72], [-7.27, -7.5, 12.72], [-7.27, -6.54, 14.53], [-7.27, -2.18, 14.53], [-5.45, -4.36, 14.53], [-5.45, -5.59, 14.53], [-5.45, -3.13, 14.53], [-5.45, -2.18, 16.35], [-5.45, -6.54, 16.35], [-3.64, 0.0, 16.35], [-7.27, -1.23, 16.35], [-7.27, -7.5, 16.35], [-7.27, -6.54, 18.17], [-7.27, -2.18, 18.17], [-5.45, -4.36, 18.17], [-5.45, -5.59, 18.17], [-5.45, -3.13, 18.17], [-5.39, -2.15, 20.0], [-5.5, -6.53, 20.0], [-3.62, 0.02, 19.98], [-7.22, -1.25, 20.03], [-7.3, -7.48, 20.04], [-7.36, -6.46, 21.89], [-7.19, -2.3, 21.79], [-5.39, -4.29, 21.88], [-5.47, -5.51, 21.83], [-5.32, -3.06, 21.93], [-5.01, -1.83, 23.6], [-5.49, -6.6, 23.61], [-7.11, -8.52, 23.4], [-3.23, -0.95, 23.1], [-7.35, -7.35, 23.7], [-3.63, -6.35, 7.32], [-3.63, -2.38, 7.31], [-9.08, -4.37, 7.3], [-9.08, -5.6, 7.31], [-1.81, -3.14, 7.31], [-1.82, -2.19, 9.08], [-9.09, -6.55, 9.08], [-7.27, -0.0, 9.06], [-3.63, -1.23, 9.06], [-3.63, -7.51, 9.06], [-3.63, -6.54, 10.9], [-3.64, -2.19, 10.9], [-9.09, -4.37, 10.91], [-9.09, -5.59, 10.91], [-1.82, -3.14, 10.91], [-1.82, -2.18, 12.72], [-9.09, -6.54, 12.72], [-3.64, -8.73, 12.72], [-3.64, -1.23, 12.72], [-3.64, -7.5, 12.72], [-3.64, -6.54, 14.53], [-3.64, -2.18, 14.53], [-1.82, -4.36, 14.53], [-9.09, -5.59, 14.53], [-1.82, -3.13, 14.53], [-1.82, -2.18, 16.35], [-9.09, -6.54, 16.35], [0.0, 0.0, 16.35], [-3.64, -1.23, 16.35], [-3.64, -7.5, 16.35], [-3.64, -6.54, 18.17], [-3.64, -2.18, 18.17], [-1.82, -4.36, 18.17], [-9.09, -5.59, 18.17], [-1.82, -3.13, 18.17], [-1.76, -2.18, 19.98], [-9.12, -6.56, 20.01], [0.01, -0.02, 19.98], [-3.57, -1.21, 19.91], [-3.67, -7.52, 19.92], [-3.72, -6.6, 21.71], [-3.46, -2.19, 21.68], [-9.11, -4.43, 21.9], [-9.25, -5.65, 21.93], [-1.68, -3.21, 21.85], [-1.83, -2.18, 23.77], [-9.29, -6.9, 23.81], [-0.06, -0.28, 23.67], [-7.1, -1.32, 24.36], [-3.9, -8.02, 23.04], [-7.9, -7.09, 42.77], [-7.12, -8.36, 41.77], [-8.9, -8.3, 40.98], [-6.3, -7.36, 40.45], [-6.81, -5.79, 39.6], [-4.47, -0.78, 38.71], [-7.74, -6.89, 38.29], [-7.18, -8.41, 37.4], [-8.8, -8.17, 36.5], [-6.25, -7.3, 36.11], [-6.81, -5.79, 35.21], [-4.47, -0.79, 34.31], [-7.74, -6.9, 33.91], [-7.18, -8.41, 33.01], [-8.8, -8.17, 32.11], [-6.25, -7.3, 31.72], [-6.81, -5.79, 30.82], [-4.46, -0.78, 29.95], [-7.7, -6.87, 29.52], [-7.21, -8.4, 28.59], [-8.82, -8.25, 27.8], [-6.32, -7.41, 27.19], [-6.75, -5.76, 26.43], [-4.61, -1.09, 25.42], [-7.17, -1.86, 42.77], [-6.4, -3.12, 41.77], [-8.18, -3.06, 40.98], [-5.57, -2.13, 40.45], [-6.09, -0.55, 39.6], [-7.38, -4.27, 38.71], [-7.01, -1.66, 38.29], [-6.45, -3.17, 37.4], [-8.07, -2.93, 36.5], [-5.53, -2.06, 36.11], [-6.09, -0.55, 35.21], [-7.38, -4.28, 34.31], [-7.01, -1.66, 33.91], [-6.45, -3.17, 33.01], [-8.07, -2.93, 32.11], [-5.53, -2.06, 31.72], [-6.09, -0.55, 30.82], [-7.36, -4.25, 29.94], [-7.02, -1.64, 29.46], [-6.46, -3.18, 28.61], [-8.13, -2.99, 27.74], [-5.69, -2.24, 27.17], [-6.28, -0.73, 26.04], [-7.55, -4.51, 25.42], [-2.81, -5.35, 42.77], [-9.3, -6.61, 41.77], [-3.81, -6.55, 40.98], [-8.48, -5.62, 40.45], [-9.0, -4.04, 39.6], [-10.28, -7.76, 38.71], [-2.65, -5.15, 38.29], [-9.36, -6.66, 37.4], [-3.71, -6.43, 36.5], [-8.43, -5.55, 36.11], [-9.0, -4.04, 35.21], [-10.28, -7.77, 34.31], [-2.65, -5.15, 33.91], [-9.36, -6.66, 33.01], [-3.71, -6.43, 32.11], [-8.43, -5.55, 31.72], [-9.0, -4.04, 30.82], [-10.28, -7.76, 29.95], [-2.63, -5.15, 29.52], [-9.34, -6.71, 28.63], [-3.76, -6.48, 27.86], [-8.53, -5.68, 27.26], [-8.95, -4.04, 26.5], [-10.22, -7.69, 25.65], [-2.08, -0.11, 42.77], [-1.31, -1.37, 41.77], [-3.09, -1.32, 40.98], [-0.48, -0.38, 40.45], [-4.63, -7.53, 39.6], [-2.29, -2.53, 38.71], [-5.56, -8.64, 38.29], [-1.36, -1.43, 37.4], [-2.98, -1.19, 36.5], [-0.44, -0.32, 36.11], [-4.63, -7.53, 35.21], [-2.29, -2.53, 34.31], [-5.56, -8.64, 33.91], [-1.36, -1.43, 33.01], [-2.98, -1.19, 32.11], [-0.44, -0.32, 31.72], [-4.63, -7.53, 30.82], [-2.28, -2.52, 29.92], [-5.55, -8.61, 29.45], [-1.37, -1.42, 28.6], [-3.03, -1.27, 27.76], [-0.59, -0.45, 27.11], [-4.5, -7.42, 26.52], [-2.51, -2.84, 25.45], [-4.99, -3.6, 42.77], [-4.21, -4.87, 41.77], [-6.0, -4.81, 40.98], [-3.39, -3.87, 40.45], [-3.91, -2.3, 39.6], [-5.19, -6.02, 38.71], [-4.83, -3.4, 38.29], [-4.27, -4.92, 37.4], [-5.89, -4.68, 36.5], [-3.34, -3.81, 36.11], [-3.91, -2.3, 35.21], [-5.2, -6.02, 34.31], [-4.83, -3.41, 33.91], [-4.27, -4.92, 33.01], [-5.89, -4.68, 32.11], [-3.34, -3.81, 31.72], [-3.91, -2.3, 30.82], [-5.18, -6.0, 29.96], [-4.84, -3.38, 29.5], [-4.27, -4.92, 28.68], [-5.94, -4.76, 27.77], [-3.45, -3.95, 27.29], [-3.9, -2.29, 26.54], [-5.23, -6.13, 25.48]], "largest_force_eV_per_A": 0.119}, "run_times": ["structure search with the learned potential PET-MAD and D3 (220 atoms): 1,339 s on 16 vCPUs (AMD EPYC).", "r²SCAN+rVV10 potentials and edges of a bulk crystal in our DFT code, 2 runs (5 to 6 atoms): 3 to 4 s each on 16 vCPUs (AMD EPYC).", "HSE06 band edges of a bulk crystal in our DFT code, 2 runs (5 to 6 atoms): 5 s each on 16 vCPUs (AMD EPYC).", "r²SCAN+rVV10 relaxation of a slab in our DFT code, 4 runs (100 to 220 atoms): 61 to 1,905 s each on 16 vCPUs (Intel Xeon).", "r²SCAN+rVV10 single point of a slab in our DFT code, 3 runs (100 to 220 atoms): 51 to 251 s each on 16 vCPUs (AMD EPYC, Intel Xeon)."]}